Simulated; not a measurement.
{"formula": "AcSCl", "space_group": "P2_1/c", "property": "Bader charges", "method": {"name": "r²SCAN+rVV10, with Bader's analysis of the density", "program": "our DFT code", "known_error": "In our tests on over 100 crystals, our DFT code's and VASP's mean charges of an element differed by 0.01 e in the median, and by about 0.3 e at most, in perchlorates, where our DFT code's match a calculation with all the electrons."}, "notes": ["A Bader charge is not an oxidation state: in a salt it's usually smaller, and in an alloy it also counts how the atoms share the space.", "Our own script averages the atoms' charges, and gives any maximum of the density on a bond between two like atoms of a non-metal or metalloid to those atoms.", "The values leave out spin–orbit coupling.", "The remaining notes are on the crystal's structure and ground state.", "The gap in r²SCAN+rVV10 is typically 20 to 30% too narrow, by our tests."], "caution": "The crystal's structure or ground state is in some doubt; see the notes after the results.", "structure": {"cell": {"a": 7.297, "b": 7.153, "c": 7.351, "beta": 101.17}, "sites": [["Ac", "4e", 0.1967, 0.0352, 0.2896], ["S", "4e", 0.0461, 0.7511, 0.0106], ["Cl", "4e", 0.4587, 0.2133, 0.6219]], "relaxed_in": "r²SCAN+rVV10", "starting_structure": "a guess, made by putting other elements into another crystal's structure, and relaxing or resizing it with learned potentials"}, "values": {"mean_charges_e": {"Ac": 2.16, "S": -1.36, "Cl": -0.8}, "mean_basin_volumes_Å3": {"Ac": 24.8, "S": 33.8, "Cl": 34.4}}, "ground_state": {"method": "r²SCAN+rVV10", "program": "our DFT code", "energy_above_hull_meV_per_atom": 21, "magnetic_order": "none"}, "notes_on_the_results": {"notes": ["The remaining notes are on the crystal's structure and ground state.", "Started from a learned potential's guess instead, DFT relaxes the crystal into another form, with space group P4/nmm and 29.52 Å³ per atom, which is 8 meV per atom lower.", "Another structure of this formula, one from our own calculations in space group R-3m, lies 21 meV per atom below the crystal."]}, "run_times": {"this_property": ["Our DFT code, r²SCAN+rVV10 single point with Bader charges (12 atoms, 96 k-points): 20 s on 16 vCPUs (Intel Xeon)."]}}